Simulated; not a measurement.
{"material": "R-3m La₂GeI₂(0001) on I4/mmm Sr₂ZnN₂(001)", "family": "junctions of semiconductors and insulators", "design": {"substrate": "Sr2ZnN2", "film": "La2GeI2", "fit": 1}, "method": "One abrupt interface between two stoichiometric slabs in vacuum, at 0 K, with the film strained to the substrate. Indices are on the axes of each space group's standard setting. Each crystal was relaxed beforehand in r²SCAN+rVV10 in VASP. The learned potential PET-MAD ranked its faces and endings, and with D3 chose the arrangement, and but for magnetic metals and some other magnets set the film's thinning and inner displacements and each slab's far face, which DFT holds as they are. r²SCAN+rVV10 in our DFT code (PAW, 480 eV, dipole correction) relaxed up to 6 Å on each side of the interface, and the same atoms of each slab alone, for up to three pairs of endings. The values are those of the pair with the highest work of separation less the cost of its two cuts, which is the potential's less what the bare slabs gain in DFT. Band edges are those of the unstrained bulk crystals in HSE06, plus any spin–orbit shift from r²SCAN in VASP, lined up by the atoms' potentials in each slab's middle, and followed to the interface along any field there.", "check_against_measurements": {"summary": "The valence offsets were compared with published measurements on 103 pairs, whatever face was measured, and the conduction offsets on 40, many of them derived from measured gaps. They were 0.91 and 0.93 eV off (root mean square). Half of the valence offsets were within 0.38 eV, but 19 missed by over 1 eV, and the worst by 3.9 eV. Sorted afterwards, those with a face that is said to be made neutral by a partly filled plane, or with a warning of a field, did no better than predicting no change, and those with a gap of over 6 eV were about 1.2 eV off. The work and the dipole are unchecked. About a fifth of the library was added after this comparison: most of its magnets, ordered alloys and semimetals, every crystal of over 24 atoms, and those with Pr, Nd or a noble gas.", "properties": {"valence offset": {"bar": "missed, with a mean error in a change of 0.92 eV, against a bar of 0.35 and 1.76 for predicting no change", "least_change_taken_as_resolved": "0.95 eV"}, "conduction offset": {"bar": "missed, with a mean error in a change of 0.70 eV, against a bar of 0.35 and 1.42 for predicting no change", "least_change_taken_as_resolved": "0.95 eV"}}}, "known_limit": "Our DFT code often warns that a k-mesh, which is shifted off Γ, lacks the crystal's symmetry. For 107 bulk crystals with that warning, the HSE06 gaps were within 0.1 eV of VASP's. Its effect on the slabs is untested.", "warnings": ["Nothing tests how far the two crystals would react in time, or whether this interface could be grown. Other faces, endings or oxygen contents can give very different values."], "caution": "Some of these results are doubtful; see the notes after them.", "substrate": {"formula": "Sr2ZnN2", "space_group": "I4/mmm", "lattice_lengths_A": [3.841, 3.841, 12.784], "face": "(001)", "cells_in_the_ending": 1, "outer_planes_before_relaxing": "SrN, Zn at 2.0 Å", "on_the_relaxed_bare_face": "each element's outermost atom lies at a depth of 0.0 Å for Sr, 0.2 Å for N and 2.1 Å for Zn", "hse06_gap_eV": 1.62, "r2scan_rvv10_gap_without_spin_orbit_coupling_eV": 1.08, "spin_orbit_coupling_included": true, "bare_ionisation_energy_eV": 2.22, "bare_electron_affinity_eV": 0.6}, "film": {"formula": "La2GeI2", "space_group": "R-3m", "lattice_lengths_A": [4.477, 4.477, 32.445], "face": "(0001)", "cells_in_the_ending": 1, "outer_planes_before_relaxing": "I, La at 2.1 Å", "on_the_relaxed_bare_face": "each element's outermost atom lies at a depth of 0.0 Å for I, 2.0 Å for La and 3.7 Å for Ge", "note": "The lattice lengths are the unstrained crystal's, and the bare levels the strained film's.", "hse06_gap_eV": 0.64, "r2scan_rvv10_gap_without_spin_orbit_coupling_eV": 0.61, "spin_orbit_coupling_included": true, "bare_ionisation_energy_eV": 5.08, "bare_electron_affinity_eV": 4.45}, "fit": "5 cells of La₂GeI₂(0001) on 6 of Sr₂ZnN₂(001), with [10-10] along [010], in 88.5 Å² and 195 atoms; the film is strained by +3.0% and −0.9% in the plane and −0.5% along its normal", "values": {"valence_offset_eV": -0.16, "conduction_offset_eV": -1.15, "work_of_separation_J_per_m2": 0.51, "shortest_distance_across_A": 3.47, "interface_dipole_eV": 2.7, "alignment": "staggered (type II), with the lower conduction edge in La₂GeI₂ and the higher valence edge in Sr₂ZnN₂"}, "standard_errors": {"valence_offset_eV": 0.2, "conduction_offset_eV": 0.2, "interface_dipole_eV": 0.2}, "definitions": {"valence_offset_eV": "The film's valence edge less the substrate's.", "conduction_offset_eV": "The film's conduction edge less the substrate's.", "work_of_separation_J_per_m2": "The energy to part the interface into two relaxed slabs, with the film still strained.", "shortest_distance_across_A": "The shortest distance between an atom of the substrate and one of the film.", "interface_dipole_eV": "How far joining raises the film's levels against the substrate's, from where a common vacuum level puts them.", "standard_errors": "Rough allowances for tied endings, a field in a slab, charge in r²SCAN's bands or a semimetal's gap on the k-mesh. They aren't statistical, and leave out the method's own error."}, "search": ["the learned potential PET-MAD, with D3's dispersion, relaxed 32 placings, and has a work of separation of 0.52 J/m² for this one", "Sr₂ZnN₂ ends, before relaxing and in one cell of its face, in SrN, Zn at 2.0 Å", "La₂GeI₂ ends, before relaxing and in one cell of its face, in I, La at 2.1 Å"], "other_endings": [], "bonding": "shortest distance across 3.47 Å (I–N, the film's atom first); contacts within 1.17 times their covalent radii and 0.7 Å of both atoms' shortest: I–Sr 10.2 per nm² at 3.61–3.90 Å", "structure": {"cell_A": [[-7.682, 0.0, 0.0], [-3.841, -11.524, 0.0], [0.0, 0.0, 69.12]], "symbols": "Sr N Zn N Sr Sr N Zn N Sr Sr N Zn N Sr Sr N Zn N Sr Sr N Zn N Sr Sr N Zn N Sr Sr N Zn N Sr Sr N Zn N Sr Sr N Zn N Sr Sr N Zn N Sr Sr N Zn N Sr Sr N Zn N Sr Sr N Zn N Sr Sr N Zn N Sr Sr N Zn N Sr Sr N Zn N Sr Sr N Zn N Sr Sr N Zn N Sr Sr N Zn N Sr Sr N Zn N Sr Sr N Zn N Sr Sr N Zn N Sr Sr N Zn N Sr Sr N Zn N Sr I La Ge La I I La Ge La I I La Ge La I I La Ge La I I La Ge La I I La Ge La I I La Ge La I I La Ge La I I La Ge La I I La Ge La I I La Ge La I I La Ge La I I La Ge La I I La Ge La I I La Ge La I", "substrate_atoms": 120, "positions_from_the_learned_potential_A": [[-3.84, -3.84, 6.83], [-5.76, -5.76, 7.12], [-5.76, -5.76, 8.94], [-5.76, -5.76, 10.76], [-3.85, -3.84, 10.94], [-5.76, -5.76, 13.29], [-3.84, -3.84, 13.48], [-3.84, -3.84, 15.31], [-3.84, -3.84, 17.14], [-5.76, -5.76, 17.33], [-3.84, -3.84, 19.68], [-5.76, -5.76, 19.88], [-5.76, -5.76, 21.7], [-5.76, -5.76, 23.53], [-3.84, -3.84, 23.73], [-5.76, -5.76, 26.09], [-3.85, -3.84, 26.22], [-7.68, -7.69, 28.06], [-7.69, -7.71, 29.85], [-5.76, -5.76, 30.28], [-7.68, -11.52, 6.83], [-5.76, -1.92, 7.12], [-5.76, -1.92, 8.94], [-5.76, -1.92, 10.76], [-3.85, -0.0, 10.94], [-5.76, -1.92, 13.29], [-3.84, -0.0, 13.48], [-3.84, -0.0, 15.31], [-3.84, -0.0, 17.14], [-5.76, -1.92, 17.33], [-3.84, -0.0, 19.68], [-5.76, -1.92, 19.88], [-5.76, -1.92, 21.7], [-5.76, -1.92, 23.53], [-3.84, -0.0, 23.73], [-5.76, -1.92, 26.09], [-7.68, -11.52, 26.22], [-7.68, -3.85, 28.06], [-7.69, -3.85, 29.86], [-5.77, -1.92, 30.27], [-7.68, -3.84, 6.83], [-9.6, -5.76, 7.12], [-9.6, -5.76, 8.94], [-1.92, -5.76, 10.76], [-7.69, -3.84, 10.94], [-1.92, -5.76, 13.29], [-7.68, -3.84, 13.48], [-7.68, -3.84, 15.31], [-7.68, -3.84, 17.14], [-1.92, -5.76, 17.33], [-7.68, -3.84, 19.68], [-1.92, -5.76, 19.88], [-1.92, -5.76, 21.7], [-1.92, -5.76, 23.53], [-7.68, -3.84, 23.73], [-9.6, -5.76, 26.09], [-7.69, -3.84, 26.23], [-3.84, -7.67, 28.06], [-3.84, -7.64, 29.85], [-9.6, -5.76, 30.28], [-11.52, -11.52, 6.83], [-1.92, -1.92, 7.12], [-1.92, -1.92, 8.94], [-1.92, -1.92, 10.76], [-0.0, -0.0, 10.94], [-1.92, -1.92, 13.29], [-0.0, -0.0, 13.48], [-0.0, -0.0, 15.31], [-0.0, -0.0, 17.14], [-1.92, -1.92, 17.33], [-0.0, -0.0, 19.68], [-1.92, -1.92, 19.88], [-1.92, -1.92, 21.7], [-1.92, -1.92, 23.53], [-0.0, -0.0, 23.73], [-1.92, -1.92, 26.09], [-7.68, -0.0, 26.23], [-3.84, -3.83, 28.04], [-3.85, -3.82, 29.84], [-1.92, -1.92, 30.28], [-3.84, -7.68, 6.83], [-5.76, -9.6, 7.12], [-5.76, -9.6, 8.94], [-5.76, -9.6, 10.76], [-3.85, -7.68, 10.94], [-5.76, -9.6, 13.29], [-3.84, -7.68, 13.48], [-3.84, -7.68, 15.31], [-3.84, -7.68, 17.14], [-5.76, -9.6, 17.33], [-3.84, -7.68, 19.68], [-5.76, -9.6, 19.88], [-5.76, -9.6, 21.7], [-5.76, -9.6, 23.53], [-3.84, -7.68, 23.73], [-5.76, -9.61, 26.09], [-3.84, -7.69, 26.23], [-3.84, -0.01, 28.04], [-3.85, -0.01, 29.84], [-5.76, -9.61, 30.29], [-7.68, -7.68, 6.83], [-9.6, -9.6, 7.12], [-9.6, -9.6, 8.94], [-9.6, -9.6, 10.76], [-7.69, -7.68, 10.94], [-9.6, -9.6, 13.29], [-7.68, -7.68, 13.48], [-7.68, -7.68, 15.31], [-7.68, -7.68, 17.14], [-9.6, -9.6, 17.33], [-7.68, -7.68, 19.68], [-9.6, -9.6, 19.88], [-9.6, -9.6, 21.7], [-9.6, -9.6, 23.53], [-7.68, -7.68, 23.73], [-9.6, -9.6, 26.09], [-7.69, -7.68, 26.23], [-3.84, -11.51, 28.06], [-3.85, -11.49, 29.86], [-9.6, -9.61, 30.29], [-5.24, -6.49, 62.29], [-2.64, -6.49, 60.24], [-3.91, -4.18, 58.58], [-5.18, -6.49, 56.9], [-2.59, -6.49, 54.86], [-3.93, -4.19, 51.52], [-9.03, -4.19, 49.48], [-2.62, -6.49, 47.81], [-3.9, -4.19, 46.15], [-9.0, -4.18, 44.1], [-2.65, -6.49, 40.77], [-3.91, -4.19, 38.72], [-9.03, -4.18, 37.03], [-2.61, -6.48, 35.45], [-3.86, -4.2, 33.3], [-9.08, -8.79, 62.29], [-6.48, -8.8, 60.24], [-7.75, -6.49, 58.58], [-9.02, -8.8, 56.9], [-6.43, -8.79, 54.86], [-7.77, -6.49, 51.52], [-5.19, -6.49, 49.48], [-6.46, -8.8, 47.81], [-7.74, -6.49, 46.15], [-5.15, -6.49, 44.1], [-6.49, -8.8, 40.77], [-7.75, -6.49, 38.72], [-5.19, -6.5, 37.03], [-6.45, -8.8, 35.45], [-7.7, -6.47, 33.31], [-5.24, -1.88, 62.29], [-2.64, -1.88, 60.24], [-7.75, -11.1, 58.58], [-5.18, -1.88, 56.9], [-2.59, -1.88, 54.86], [-7.77, -11.1, 51.52], [-5.19, -11.1, 49.48], [-2.62, -1.88, 47.81], [-7.74, -11.1, 46.15], [-5.15, -11.1, 44.1], [-2.65, -1.89, 40.77], [-7.75, -11.1, 38.72], [-5.19, -11.1, 37.03], [-2.62, -1.88, 35.45], [-7.7, -11.08, 33.3], [-5.24, -11.1, 62.29], [-10.32, -11.1, 60.24], [-3.91, -8.79, 58.58], [-5.18, -11.1, 56.9], [-10.28, -11.1, 54.86], [-3.93, -8.8, 51.52], [-9.03, -8.8, 49.48], [-10.3, -11.1, 47.81], [-3.9, -8.8, 46.15], [-9.0, -8.79, 44.1], [-10.33, -11.1, 40.77], [-3.91, -8.8, 38.72], [-9.03, -8.79, 37.03], [-10.29, -11.09, 35.46], [-3.86, -8.82, 33.31], [-1.4, -4.18, 62.29], [-6.48, -4.19, 60.24], [-7.75, -1.88, 58.58], [-9.02, -4.19, 56.9], [-6.43, -4.18, 54.86], [-7.77, -1.89, 51.52], [-5.19, -1.88, 49.48], [-6.46, -4.19, 47.81], [-7.74, -1.88, 46.15], [-5.15, -1.88, 44.1], [-6.49, -4.19, 40.77], [-7.75, -1.88, 38.72], [-5.19, -1.88, 37.03], [-6.45, -4.19, 35.46], [-7.69, -1.88, 33.32]], "relaxed_positions_A": [[-3.84, -3.84, 6.83], [-5.76, -5.76, 7.12], [-5.76, -5.76, 8.94], [-5.76, -5.76, 10.76], [-3.85, -3.84, 10.94], [-5.76, -5.76, 13.29], [-3.84, -3.84, 13.48], [-3.84, -3.84, 15.31], [-3.84, -3.84, 17.14], [-5.76, -5.76, 17.33], [-3.84, -3.84, 19.68], [-5.76, -5.76, 19.88], [-5.76, -5.76, 21.7], [-5.76, -5.76, 23.53], [-3.84, -3.84, 23.73], [-5.76, -5.76, 26.08], [-3.84, -3.84, 26.23], [-7.68, -7.69, 28.07], [-7.68, -7.7, 29.87], [-5.76, -5.76, 30.28], [-7.68, -11.52, 6.83], [-5.76, -1.92, 7.12], [-5.76, -1.92, 8.94], [-5.76, -1.92, 10.76], [-3.85, -0.0, 10.94], [-5.76, -1.92, 13.29], [-3.84, 0.0, 13.48], [-3.84, 0.0, 15.31], [-3.84, 0.0, 17.14], [-5.76, -1.92, 17.33], [-3.84, 0.0, 19.68], [-5.76, -1.92, 19.88], [-5.76, -1.92, 21.7], [-5.76, -1.92, 23.53], [-3.84, 0.0, 23.73], [-5.76, -1.92, 26.08], [-7.68, -11.52, 26.23], [-7.68, -3.85, 28.07], [-7.68, -3.85, 29.88], [-5.77, -1.92, 30.27], [-7.68, -3.84, 6.83], [-9.6, -5.76, 7.12], [-9.6, -5.76, 8.94], [-1.92, -5.76, 10.76], [-7.69, -3.84, 10.94], [-1.92, -5.76, 13.29], [-7.68, -3.84, 13.48], [-7.68, -3.84, 15.31], [-7.68, -3.84, 17.14], [-1.92, -5.76, 17.33], [-7.68, -3.84, 19.68], [-1.92, -5.76, 19.88], [-1.92, -5.76, 21.7], [-1.92, -5.76, 23.53], [-7.68, -3.84, 23.73], [-9.6, -5.76, 26.08], [-7.68, -3.84, 26.24], [-3.84, -7.67, 28.07], [-3.84, -7.65, 29.87], [-9.6, -5.76, 30.27], [-11.52, -11.52, 6.83], [-1.92, -1.92, 7.12], [-1.92, -1.92, 8.94], [-1.92, -1.92, 10.76], [-0.0, -0.0, 10.94], [-1.92, -1.92, 13.29], [0.0, 0.0, 13.48], [0.0, 0.0, 15.31], [0.0, 0.0, 17.14], [-1.92, -1.92, 17.33], [0.0, 0.0, 19.68], [-1.92, -1.92, 19.88], [-1.92, -1.92, 21.7], [-1.92, -1.92, 23.53], [0.0, 0.0, 23.73], [-1.92, -1.92, 26.08], [-7.68, -0.0, 26.24], [-3.84, -3.83, 28.05], [-3.84, -3.82, 29.85], [-1.92, -1.92, 30.26], [-3.84, -7.68, 6.83], [-5.76, -9.6, 7.12], [-5.76, -9.6, 8.94], [-5.76, -9.6, 10.76], [-3.85, -7.68, 10.94], [-5.76, -9.6, 13.29], [-3.84, -7.68, 13.48], [-3.84, -7.68, 15.31], [-3.84, -7.68, 17.14], [-5.76, -9.6, 17.33], [-3.84, -7.68, 19.68], [-5.76, -9.6, 19.88], [-5.76, -9.6, 21.7], [-5.76, -9.6, 23.53], [-3.84, -7.68, 23.73], [-5.76, -9.6, 26.08], [-3.84, -7.68, 26.24], [-3.84, -0.01, 28.05], [-3.85, -0.01, 29.85], [-5.76, -9.61, 30.27], [-7.68, -7.68, 6.83], [-9.6, -9.6, 7.12], [-9.6, -9.6, 8.94], [-9.6, -9.6, 10.76], [-7.69, -7.68, 10.94], [-9.6, -9.6, 13.29], [-7.68, -7.68, 13.48], [-7.68, -7.68, 15.31], [-7.68, -7.68, 17.14], [-9.6, -9.6, 17.33], [-7.68, -7.68, 19.68], [-9.6, -9.6, 19.88], [-9.6, -9.6, 21.7], [-9.6, -9.6, 23.53], [-7.68, -7.68, 23.73], [-9.6, -9.6, 26.08], [-7.68, -7.68, 26.24], [-3.84, -11.51, 28.07], [-3.84, -11.5, 29.88], [-9.6, -9.61, 30.28], [-5.26, -6.49, 62.31], [-2.66, -6.49, 60.26], [-3.93, -4.18, 58.6], [-5.2, -6.49, 56.92], [-2.62, -6.49, 54.88], [-3.95, -4.19, 51.54], [-9.05, -4.19, 49.5], [-2.65, -6.49, 47.83], [-3.92, -4.19, 46.17], [-9.02, -4.18, 44.12], [-2.67, -6.49, 40.79], [-3.93, -4.19, 38.74], [-9.03, -4.18, 37.06], [-2.61, -6.49, 35.46], [-3.86, -4.2, 33.31], [-9.1, -8.79, 62.31], [-6.5, -8.8, 60.26], [-7.77, -6.49, 58.6], [-9.04, -8.8, 56.92], [-6.46, -8.79, 54.88], [-7.79, -6.49, 51.54], [-5.21, -6.49, 49.5], [-6.49, -8.8, 47.83], [-7.76, -6.49, 46.17], [-5.18, -6.49, 44.12], [-6.51, -8.8, 40.79], [-7.77, -6.49, 38.74], [-5.19, -6.49, 37.06], [-6.45, -8.8, 35.47], [-7.7, -6.47, 33.32], [-5.26, -1.88, 62.31], [-2.66, -1.88, 60.26], [-7.77, -11.1, 58.6], [-5.2, -1.88, 56.92], [-2.62, -1.88, 54.88], [-7.79, -11.1, 51.54], [-5.21, -11.1, 49.5], [-2.65, -1.88, 47.83], [-7.76, -11.1, 46.17], [-5.18, -11.1, 44.12], [-2.67, -1.88, 40.79], [-7.77, -11.1, 38.74], [-5.19, -11.1, 37.06], [-2.61, -1.88, 35.46], [-7.7, -11.08, 33.31], [-5.26, -11.1, 62.31], [-10.34, -11.1, 60.26], [-3.93, -8.79, 58.6], [-5.2, -11.1, 56.92], [-10.3, -11.1, 54.88], [-3.95, -8.8, 51.54], [-9.05, -8.8, 49.5], [-10.33, -11.1, 47.83], [-3.92, -8.8, 46.17], [-9.02, -8.79, 44.12], [-10.35, -11.1, 40.79], [-3.93, -8.8, 38.74], [-9.03, -8.79, 37.06], [-10.29, -11.1, 35.47], [-3.86, -8.82, 33.32], [-1.42, -4.18, 62.31], [-6.5, -4.19, 60.26], [-7.77, -1.88, 58.6], [-9.04, -4.19, 56.92], [-6.46, -4.18, 54.88], [-7.79, -1.88, 51.54], [-5.21, -1.88, 49.5], [-6.49, -4.19, 47.83], [-7.76, -1.88, 46.17], [-5.18, -1.88, 44.12], [-6.51, -4.19, 40.79], [-7.77, -1.88, 38.74], [-5.19, -1.88, 37.06], [-6.45, -4.19, 35.47], [-7.7, -1.88, 33.33]], "largest_force_eV_per_A": 0.022}, "notes_on_the_results": {"warnings": ["Alone, the slab of Sr₂ZnN₂ has states deep in its gap, as a face that isn't fully reconstructed does. Its bare levels, the dipole and the work may therefore be far from a real surface's, and so may the line-up where the crystals hardly bond.", "In r²SCAN's narrower gaps the two crystals' bands overlap, so charge that passes between them may make the offsets too small."]}, "run_times": ["structure search with the learned potential PET-MAD and D3 (195 atoms): 164 s on 16 vCPUs (AMD EPYC).", "r²SCAN+rVV10 potentials and edges of a bulk crystal in our DFT code, 2 runs (5 atoms): 4 to 5 s each on 16 vCPUs (AMD EPYC).", "HSE06 band edges of a bulk crystal in our DFT code, 2 runs (5 atoms): 6 to 9 s each on 16 vCPUs (AMD EPYC).", "r²SCAN+rVV10 relaxation of a slab in our DFT code, 3 runs (75 to 195 atoms): 124 to 1,080 s each on 16 vCPUs (AMD EPYC, Intel Xeon).", "r²SCAN+rVV10 single point of a slab in our DFT code (195 atoms): 465 s on 60 vCPUs (Intel Xeon).", "r²SCAN+rVV10 single point of a slab in our DFT code, 2 runs (75 to 120 atoms): 82 to 109 s each on 16 vCPUs (AMD EPYC).", "r²SCAN+rVV10 single point of a slab in our DFT code, with no result as it stopped with an error, 2 runs: 1,021 to 1,439 s each on 16 vCPUs (Intel Xeon)."]}